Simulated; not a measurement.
{"series": "O replaced by 2 Br, on bare bixbyite In₂O₃(111)", "what_changes": "the coverage", "about": "These values are gathered from the members' own records, and the series may have further members that aren't given here. A pair of members is compared in the methods that have both. The methods disagree on it if two put it in opposite orders, each by more than any stated margin, and it's otherwise too close to tell if one is within that margin. Signs are counted likewise. A percentage is null where the mean size is within the margin. Agreement between methods doesn't show that they're right.", "quantities": [{"quantity": "the mean energy of O(surface) + 2 HBr(g) → 2 Br(surface) + H₂O(g), in eV", "methods_and_checks": ["r²SCAN+rVV10, on the lowest structures that a search on learned potentials and DFT's relaxations found. A mean or a change counts from the starting surface. RPBE, rev-vdW-DF2 and HSE06 are single points on the r²SCAN+rVV10 structures and lattice, and of those only rev-vdW-DF2 has dispersion. The cell keeps the untreated lattice, so a modified layer can be strained. Energies have no zero-point, thermal or spin–orbit terms, and none is a barrier. These values haven't been checked against measurements."], "members": [{"member": "0.6 per nm², or 1 for each (1×1) cell of the unreconstructed face", "note": "The added atoms lie on the surface, and break none of its back bonds.", "r²SCAN+rVV10": -3.65, "RPBE": -2.53, "rev-vdW-DF2": -3.2, "HSE06": -3.29}, {"member": "1.7 per nm², or 3 for each (1×1) cell of the unreconstructed face", "note": "The added atoms lie on the surface, and break none of its back bonds.", "r²SCAN+rVV10": -3.4, "RPBE": -2.29, "rev-vdW-DF2": -2.99, "HSE06": -3.04}, {"member": "3.4 per nm², or 6 for each (1×1) cell of the unreconstructed face", "note": "Back bonds broken in the cell, besides those of the atoms that were exchanged: 1. Added atoms that lie beneath a neighbour: 1. Atoms other than H, N, O, S and halogens that lie over 1.2 Å from the starting places that they best match: 1 In (up to 6.1 Å; 1 lifted by over 1.5 Å, and at most 2.9). New bonds among the surface's own atoms: 1 In–O.", "r²SCAN+rVV10": -2.63, "RPBE": -1.69, "rev-vdW-DF2": -2.33, "HSE06": -2.33}, {"member": "5.1 per nm², or 9 for each (1×1) cell of the unreconstructed face", "note": "Back bonds broken in the cell, besides those of the atoms that were exchanged: 4. Added atoms that lie beneath a neighbour: 3. Atoms other than H, N, O, S and halogens that lie over 1.2 Å from the starting places that they best match: 3 In (up to 6.1 Å; 3 lifted by over 1.5 Å, and at most 4.6). New bonds among the surface's own atoms: 3 In–O.", "r²SCAN+rVV10": -2.1, "RPBE": -1.46, "rev-vdW-DF2": -1.92, "HSE06": -1.91}, {"member": "6.8 per nm², or 12 for each (1×1) cell of the unreconstructed face", "note": "Back bonds broken in the cell, besides those of the atoms that were exchanged: 4. Added atoms that lie beneath a neighbour: 6. Atoms other than H, N, O, S and halogens that lie over 1.2 Å from the starting places that they best match: 4 In (up to 6.3 Å; 4 lifted by over 1.5 Å, and at most 5.7).", "r²SCAN+rVV10": -1.86, "RPBE": -1.3, "rev-vdW-DF2": -1.71, "HSE06": -1.71}], "agreement": {"margin": 0.03, "all methods": {"on_each_member's_sign": {"agree": 5, "disagree": 0}, "on_each_pair's_order": {"agree": 10, "disagree": 0}}, "RPBE against r²SCAN+rVV10": {"on_each_member's_sign": {"agree": 5, "disagree": 0}, "on_each_pair's_order": {"agree": 10, "disagree": 0}, "mean_difference": 0.874, "mean_absolute_difference_as_percent_of_the_mean_size": 32.0, "mean_absolute_difference_in_changes_between_members_as_percent_of_their_mean_size": 32.6}, "rev-vdW-DF2 against r²SCAN+rVV10": {"on_each_member's_sign": {"agree": 5, "disagree": 0}, "on_each_pair's_order": {"agree": 10, "disagree": 0}, "mean_difference": 0.298, "mean_absolute_difference_as_percent_of_the_mean_size": 10.9, "mean_absolute_difference_in_changes_between_members_as_percent_of_their_mean_size": 17.0}, "HSE06 against r²SCAN+rVV10": {"on_each_member's_sign": {"agree": 5, "disagree": 0}, "on_each_pair's_order": {"agree": 10, "disagree": 0}, "mean_difference": 0.272, "mean_absolute_difference_as_percent_of_the_mean_size": 10.0, "mean_absolute_difference_in_changes_between_members_as_percent_of_their_mean_size": 12.1}}}, {"quantity": "the rise of the vacuum level over the slab's inside, in eV", "methods_and_checks": [{"for": ["0.6 per nm², or 1 for each (1×1) cell of the unreconstructed face", "1.7 per nm², or 3 for each (1×1) cell of the unreconstructed face"], "about": "r²SCAN+rVV10, on the lowest structures that a search on learned potentials and DFT's relaxations found. A mean or a change counts from the starting surface. RPBE, rev-vdW-DF2 and HSE06 are single points on the r²SCAN+rVV10 structures and lattice, and of those only rev-vdW-DF2 has dispersion. The cell keeps the untreated lattice, so a modified layer can be strained. Energies have no zero-point, thermal or spin–orbit terms, and none is a barrier. These values haven't been checked against measurements."}, {"for": ["3.4 per nm², or 6 for each (1×1) cell of the unreconstructed face", "5.1 per nm², or 9 for each (1×1) cell of the unreconstructed face", "6.8 per nm², or 12 for each (1×1) cell of the unreconstructed face"], "about": "r²SCAN+rVV10, on the lowest structures that a search on learned potentials and DFT's relaxations found. A mean or a change counts from the starting surface. RPBE, rev-vdW-DF2 and HSE06 are single points on the r²SCAN+rVV10 structures and lattice, and of those only rev-vdW-DF2 has dispersion. The cell keeps the untreated lattice, so a modified layer can be strained. Energies have no zero-point, thermal or spin–orbit terms, and none is a barrier. These values haven't been checked against measurements. A rebuilt layer's shift of levels depends on the structure that its search ended in, which all the methods share. In 76 such layers a second search moved it by a mean 22% (0.24 eV) in r²SCAN+rVV10, and by up to 2 eV, with a change of sign. It moved 78 plain overlayers' shifts by a mean 4%, and seven of those by 0.05 to 0.5 eV."}], "members": [{"member": "0.6 per nm², or 1 for each (1×1) cell of the unreconstructed face", "r²SCAN+rVV10": 0.23, "RPBE": 0.23, "rev-vdW-DF2": 0.19, "HSE06": 0.26}, {"member": "1.7 per nm², or 3 for each (1×1) cell of the unreconstructed face", "r²SCAN+rVV10": 0.5, "RPBE": 0.51, "rev-vdW-DF2": 0.41, "HSE06": 0.56}, {"member": "3.4 per nm², or 6 for each (1×1) cell of the unreconstructed face", "r²SCAN+rVV10": 1.1, "RPBE": 1.08, "rev-vdW-DF2": 0.93, "HSE06": 1.18}, {"member": "5.1 per nm², or 9 for each (1×1) cell of the unreconstructed face", "r²SCAN+rVV10": 1.77, "RPBE": 1.73, "rev-vdW-DF2": 1.52, "HSE06": 1.88}, {"member": "6.8 per nm², or 12 for each (1×1) cell of the unreconstructed face", "r²SCAN+rVV10": 1.19, "RPBE": 1.17, "rev-vdW-DF2": 0.99, "HSE06": 1.28}], "agreement": {"margin": 0.03, "all methods": {"on_each_member's_sign": {"agree": 5, "disagree": 0}, "on_each_pair's_order": {"agree": 10, "disagree": 0}}, "RPBE against r²SCAN+rVV10": {"on_each_member's_sign": {"agree": 5, "disagree": 0}, "on_each_pair's_order": {"agree": 10, "disagree": 0}, "mean_difference": -0.014, "mean_absolute_difference_as_percent_of_the_mean_size": 1.9, "mean_absolute_difference_in_changes_between_members_as_percent_of_their_mean_size": 3.2}, "rev-vdW-DF2 against r²SCAN+rVV10": {"on_each_member's_sign": {"agree": 5, "disagree": 0}, "on_each_pair's_order": {"agree": 10, "disagree": 0}, "mean_difference": -0.15, "mean_absolute_difference_as_percent_of_the_mean_size": 15.7, "mean_absolute_difference_in_changes_between_members_as_percent_of_their_mean_size": 14.1}, "HSE06 against r²SCAN+rVV10": {"on_each_member's_sign": {"agree": 5, "disagree": 0}, "on_each_pair's_order": {"agree": 10, "disagree": 0}, "mean_difference": 0.074, "mean_absolute_difference_as_percent_of_the_mean_size": 7.7, "mean_absolute_difference_in_changes_between_members_as_percent_of_their_mean_size": 5.0}}}, {"quantity": "the energy to take off InBr₃(g), in eV", "methods_and_checks": ["r²SCAN+rVV10. Each value is one local removal from the lowest structure that a search found, with ligands from within 5 Å. What stays behind was only relaxed, so a value is an upper bound, and can jump by several eV between members with the atom that was within reach and how well its hole heals. All the methods share those structures, so their agreement doesn't make such a jump a trend in etching. None has been checked against a measurement. RPBE, rev-vdW-DF2 and HSE06 are single points on the r²SCAN+rVV10 structures and lattice, and of those only rev-vdW-DF2 has dispersion. The cell keeps the untreated lattice, so a modified layer can be strained. Energies have no zero-point, thermal or spin–orbit terms, and none is a barrier."], "members": [{"member": "1.7 per nm², or 3 for each (1×1) cell of the unreconstructed face", "note": "Bonds cut: 3 In–O and 6 In–Br. It had 3 of its 3 ligands already.", "r²SCAN+rVV10": 5.77, "RPBE": 2.38, "rev-vdW-DF2": 4.69, "HSE06": 4.11}, {"member": "3.4 per nm², or 6 for each (1×1) cell of the unreconstructed face", "note": "Bonds cut: 1 In–O and 1 In–Br. It had 3 of its 3 ligands already.", "r²SCAN+rVV10": 2.34, "RPBE": 0.61, "rev-vdW-DF2": 1.93, "HSE06": 1.35}, {"member": "5.1 per nm², or 9 for each (1×1) cell of the unreconstructed face", "note": "Bonds cut: 1 In–Br. It had 3 of its 3 ligands already.", "r²SCAN+rVV10": 0.99, "RPBE": -0.04, "rev-vdW-DF2": 0.84, "HSE06": 0.34}, {"member": "6.8 per nm², or 12 for each (1×1) cell of the unreconstructed face", "note": "Bonds cut: 3 In–Br. It had 3 of its 3 ligands, but by the net change it left 1 of those behind, and took 1 from other atoms.", "r²SCAN+rVV10": 1.24, "RPBE": -0.12, "rev-vdW-DF2": 0.98, "HSE06": 0.42}], "agreement": {"margin": 0.03, "all methods": {"on_each_member's_sign": {"agree": 2, "disagree": 2}, "on_each_pair's_order": {"agree": 5, "disagree": 1}}, "RPBE against r²SCAN+rVV10": {"on_each_member's_sign": {"agree": 2, "disagree": 2}, "on_each_pair's_order": {"agree": 5, "disagree": 1}, "mean_difference": -1.88, "mean_absolute_difference_as_percent_of_the_mean_size": 72.6, "mean_absolute_difference_in_changes_between_members_as_percent_of_their_mean_size": 48.3}, "rev-vdW-DF2 against r²SCAN+rVV10": {"on_each_member's_sign": {"agree": 4, "disagree": 0}, "on_each_pair's_order": {"agree": 6, "disagree": 0}, "mean_difference": -0.475, "mean_absolute_difference_as_percent_of_the_mean_size": 18.4, "mean_absolute_difference_in_changes_between_members_as_percent_of_their_mean_size": 19.0}, "HSE06 against r²SCAN+rVV10": {"on_each_member's_sign": {"agree": 4, "disagree": 0}, "on_each_pair's_order": {"agree": 6, "disagree": 0}, "mean_difference": -1.03, "mean_absolute_difference_as_percent_of_the_mean_size": 39.8, "mean_absolute_difference_in_changes_between_members_as_percent_of_their_mean_size": 20.7}}}]}